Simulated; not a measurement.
{"formula": "K4Ba2GeP4", "space_group": "Cc", "property": "Bader charges", "method": {"name": "r²SCAN+rVV10, with Bader's analysis of the density", "program": "our DFT code", "known_error": "In our tests on over 100 crystals, our DFT code's and VASP's mean charges of an element differed by 0.01 e in the median, and by about 0.3 e at most, in perchlorates, where our DFT code's match a calculation with all the electrons."}, "notes": ["A Bader charge is not an oxidation state: in a salt it's usually smaller, and in an alloy it also counts how the atoms share the space.", "Our own script averages the atoms' charges, and gives any maximum of the density on a bond between two like atoms of a non-metal or metalloid to those atoms."], "caution": "The crystal's structure or ground state is in some doubt; see the notes after the results.", "structure": {"cell": {"a": 10.106, "b": 17.364, "c": 7.756, "beta": 91.81}, "sites": [["K", "4a", 0, 0.0701, 0], ["K", "4a", 0.0805, 0.2379, 0.7061], ["K", "4a", 0.0939, 0.4277, 0.5428], ["K", "4a", 0.3005, 0.3551, 0.0198], ["Ba", "4a", 0.0067, 0.2615, 0.2066], ["Ba", "4a", 0.2915, 0.0263, 0.7043], ["Ge", "4a", 0.2986, 0.166, 0.3197], ["P", "4a", 0.0992, 0.0996, 0.4045], ["P", "4a", 0.2933, 0.2958, 0.4156], ["P", "4a", 0.2983, 0.1604, 0.0087], ["P", "4a", 0.491, 0.0985, 0.4309]], "relaxed_in": "r²SCAN+rVV10", "starting_structure": "a guess, made by putting other elements into another crystal's structure, and relaxing or resizing it with learned potentials"}, "values": {"mean_charges_e": {"K": 0.74, "Ba": 1.31, "Ge": 0.55, "P": -1.53}, "mean_basin_volumes_Å3": {"K": 23.6, "Ba": 29.0, "Ge": 16.9, "P": 41.0}}, "ground_state": {"method": "r²SCAN+rVV10", "program": "our DFT code", "energy_above_hull_meV_per_atom": 0, "magnetic_order": "none"}, "notes_on_the_results": {"notes": ["The basins leave out 2% of the cell, where the density is under 0.001 electrons per bohr³.", "The remaining notes are on the crystal's structure and ground state.", "At its size, the gap in r²SCAN+rVV10 is typically 20 to 40% too narrow, by our tests, and can be under half the real one."]}, "run_times": {"this_property": ["Our DFT code, r²SCAN+rVV10 single point with Bader charges (22 atoms, 64 k-points): 49 s on 16 vCPUs (Intel Xeon)."]}}